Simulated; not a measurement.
{"property": "ideal biaxial strength", "host": "LiNbO3", "host_structure": "LiNbO3-type", "load": "biaxial tension in (0 0 0 1)", "series": ["Ideal strengths of LiNbO3-type LiNbO3", "The ideal strength of LiNbO3-type crystals in biaxial tension in (0 0 0 1)"], "definition": "The crystal is stretched equally along x and y, in (0 0 0 1), as in a strained film. It is free along the normal, and its atoms relax. The stress is the mean of xx and yy. The x axis is along [2 -1 -1 0]. The ideal strength is the first peak of the true stress against the engineering strain, along a path that keeps the cell's periodicity and the symmetry that the load leaves. It is an upper bound for a crystal with no defects, and real ones usually fail far below it.", "method": "r²SCAN, PBEsol and RPBE each relaxed the crystal and followed its own path, in VASP 6.6.1 (a patched build), in a cell of 10 atoms with 200 k-points and Gaussian smearing of 0.07 eV. All values are from plane waves to 600 eV and the PAW datasets Li_sv_GW, Nb_sv_GW and O_GW_new. Stresses were corrected for the basis's Pulay stress. An optimiser of ours relaxed whatever the load's symmetry leaves free, until what was left should change the stress by about 1% or 0.02 GPa, though a point, even the peak, can be some 6% high where the crystal is about to give way. The highest point was then nudged, within that symmetry, and relaxed again more tightly. A fall of under 2% or 0.03 GPa isn't counted as a peak. The peak is the highest calculated point, so its strain can be off by half a step, and its stress can be about 2% low. HSE06 is a single point at r²SCAN's peak, on 27 k-points. Its stress is the slope of its energy along that path, with r²SCAN's change to the finer mesh added, so it only estimates its own peak. The runs had no spin. r²SCAN's path was tested near its highest stress, and further back if it was unstable there. The test took the phonons by finite displacements (Phonopy), at the 2 wavevectors of a supercell of 20 atoms with 32 k-points, and long waves in every direction from the elastic constants under that stress. It misses instabilities at other wavevectors, and any that has healed by that strain. Wavevectors are in the conventional cell's reciprocal vectors. Gaps are those on the k-mesh. There is no spin–orbit coupling, zero-point motion or temperature.", "known_errors": "Values of this sort haven't been checked against measurements. In a sample of cases, a finer k-mesh with less smearing moved most peaks by under 1%, but several metals' by up to 7%. Where a curve pauses, the mesh can also decide whether that pause counts as the first peak, and so change the value severalfold. Single points in a second code, our DFT code, on the same structures gave most peak stresses within 2%, and all over 1 GPa within 6%. Where PBEsol's peak was estimated in the same way as HSE06's, as a test, it missed that functional's own by 1% at the median, but by over 10% in a few cases.", "peak_stress_GPa": {"r2SCAN": 11.9, "PBEsol": 10.7, "RPBE": 7.14, "HSE06": 8.9}, "agreement": "The methods span 4.76 GPa, or 49% of their mean size.", "strain_at_the_peak_percent": {"r2SCAN": 10.0, "PBEsol": 9.0, "RPBE": 8.0}, "how_the_path_ends": {"r2SCAN": "The stress passes through a smooth peak.", "PBEsol": "The stress passes through a smooth peak. It then rises again, to at least 11.3 GPa at a strain of 12.0%.", "RPBE": "The stress passes through a smooth peak. It then rises again, to at least 10.3 GPa at a strain of 12.0%."}, "earlier_instability": "In r²SCAN the path becomes unstable at about 5.5% strain and 9.3 GPa, which is 78% of its highest stress, by a long elastic wave that runs along about (0, -0.5, 0.9) in x, y and z and moves the atoms along (1, 0, 0). Beyond that the crystal would leave this path. It may fail there, or turn into a less symmetric form that carries more, which wasn't followed.", "peak_stress_over_modulus_under_this_load_r2SCAN": 0.052, "unstrained_crystal": {"space_group": "R3c (161)", "conventional_cell_to_which_the_indices_refer": {"r2SCAN": {"a_ang": 5.136, "c_ang": 13.883, "gamma": 120.0}, "PBEsol": {"a_ang": 5.135, "c_ang": 13.827, "gamma": 120.0}, "RPBE": {"a_ang": 5.25, "c_ang": 14.182, "gamma": 120.0}}, "modulus_under_this_load_from_the_elastic_constants_r2SCAN_GPa": 230, "the_same_from_a_parabola_through_the_path's_first_three_points_r2SCAN_GPa": 232, "structure_r2SCAN": {"cell_ang": [[2.568, 1.483, 4.628], [-2.568, 1.483, 4.628], [0.0, -2.965, 4.628]], "atoms_ang": ["Li 0.000 0.000 3.916", "Li 0.000 0.000 10.857", "Nb 0.000 0.000 -0.002", "Nb 0.000 0.000 6.940", "O -0.653 -1.437 5.503", "O 1.571 0.153 5.503", "O -0.918 1.284 5.503", "O -1.651 -0.198 7.816", "O 0.653 1.529 7.816", "O 0.997 -1.330 7.816"]}}, "path_r2SCAN": {"columns": ["strain_percent", "stress_GPa", "energy_meV_per_atom", "volume_change_percent", "strain_along_z_percent", "the_Li–O_bond_that_stretches_most_ang", "gap_eV"], "rows": ["0.0 | 0.0 | 0.0 | 0.0 | 0.0 | 2.049 | 4.0", "0.8 | 1.76 | 0.8 | 1.2 | -0.4 | 2.074 | 3.99", "2.0 | 4.06 | 5.2 | 3.0 | -1.0 | 2.116 | 3.97", "4.0 | 7.34 | 20.5 | 6.1 | -1.9 | 2.197 | 3.89", "6.0 | 9.93 | 44.3 | 9.5 | -2.6 | 2.296 | 3.79", "8.0 | 11.4 | 74.1 | 13.4 | -2.7 | 2.438 | 3.71", "8.5 | 11.7 | 82.2 | 14.4 | -2.8 | 2.476 | 3.68", "9.0 | 11.7 | 90.4 | 15.7 | -2.6 | 2.529 | 3.66", "10.0 | 11.9 | 107.1 | 18.0 | -2.5 | 2.625 | 3.6", "12.0 | 11.6 | 140.8 | 23.3 | -1.7 | 2.926 | 3.32"]}, "tests_of_stability_r2SCAN": {"columns": ["strain_percent", "lowest_phonon", "stiffness_of_the_softest_long_wave_GPa"], "rows": ["4.0 | 3.72 THz at q = (0, 0, 1.5) | 22.6", "6.0 | 3.16 THz at q = (0, 0, 1.5) | -7.2", "8.0 | 0.80 THz at q = (0, 0, 1.5) | -128.5"]}, "path_PBEsol_strain_percent_and_stress_GPa": "0.0 -0.01; 0.8 1.68; 2.0 3.99; 4.0 7.22; 6.0 9.46; 8.0 10.6; 9.0 10.7; 10.0 10.6; 11.0 10.3; 12.0 11.3", "path_RPBE_strain_percent_and_stress_GPa": "0.0 -0.02; 0.8 1.44; 2.0 3.38; 4.0 5.77; 6.0 7.02; 8.0 7.14; 9.0 6.98; 10.0 7.04; 12.0 10.3", "at_the_highest_stress_r2SCAN": {"space_group": "R3c (161)", "stresses_xx_yy_zz_yz_xz_xy_GPa_tension_positive": [11.9, 11.9, 0.0, 0.0, 0.0, 0.0], "bonds_in_the_cell_with_their_lengths_unstrained_and_here_ang": ["6 Li–O: 2.05 to 2.63", "6 Nb–O: 2.13 to 2.18", "6 Nb–O: 1.88 to 1.88", "6 Li–O: 2.24 to 2.15"], "structure": {"cell_ang": [[2.825, 1.631, 4.512], [-2.825, 1.631, 4.512], [0.0, -3.262, 4.512]], "atoms_ang": ["Li 0.000 0.000 3.935", "Li 0.000 0.000 10.703", "Nb 0.000 0.000 0.006", "Nb 0.000 0.000 6.774", "O -0.347 -1.597 5.324", "O 1.556 0.498 5.324", "O -1.210 1.099 5.324", "O -1.615 -0.532 7.581", "O 0.347 1.665 7.581", "O 1.269 -1.133 7.581"]}}, "gaps_there_on_HSE06's_mesh_eV": {"HSE06": 4.61, "r2SCAN": 3.6}, "run_times": ["r²SCAN relaxation of the crystal, in VASP (10 atoms): 653 s on 32 vCPUs (AMD EPYC).", "r²SCAN relaxations along the path, in VASP, 3 runs (10 atoms): 89 to 1,339 s each on 32 vCPUs (AMD EPYC).", "HSE06 single point at the peak, in VASP (10 atoms): 333 s on 32 vCPUs (AMD EPYC).", "r²SCAN single point at the peak, in VASP (10 atoms): 28 s on 32 vCPUs (AMD EPYC).", "r²SCAN phonons and stiffness of the unstrained crystal, in VASP (20 atoms): 1,820 s on 32 vCPUs (AMD EPYC).", "r²SCAN phonons and stiffness of the strained crystal, in VASP, 3 runs (20 atoms): 1,580 to 1,838 s each on 32 vCPUs (AMD EPYC).", "PBEsol relaxation of the crystal, in VASP (10 atoms): 86 s on 32 vCPUs (AMD EPYC).", "PBEsol relaxations along the path, in VASP (10 atoms): 603 s on 32 vCPUs (AMD EPYC).", "RPBE relaxation of the crystal, in VASP (10 atoms): 157 s on 32 vCPUs (Intel Xeon).", "RPBE relaxations along the path, in VASP (10 atoms): 690 s on 32 vCPUs (Intel Xeon)."]}